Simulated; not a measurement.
{"series": "Pairs of N on a site of O with a defect on a site of O in β-Ga2O3, at the charge -1", "what_changes": "the partner", "about": "These values are gathered from the members' own records, and the series may have further members that aren't given here. A pair of members is compared in the methods that have both. The methods disagree on it if two put it in opposite orders, each by more than any stated margin, and it's otherwise too close to tell if one is within that margin. Signs are counted likewise. A percentage is null where the mean size is within the margin. Agreement between methods doesn't show that they're right.", "quantities": [{"quantity": "the relaxation volume with the Fermi level tied to the valence band's edge, in Å³", "methods_and_checks": ["Plane-wave PAW DFT, from supercells' stresses, with each method on its own lattice. Against measurements, and as a share of their mean size, HSE06 missed the volumes of 12 dopants in Si, Ge, GaAs and diamond by 20% on average, the pressure shifts of 16 levels in Si, Ge, GaAs and InP by 19%, and the traceless dipoles of 6 defects in Si and diamond by 26%, with every clear sign right. Most of those levels' shifts are largely the band's own. No other host was checked, and so no oxide or nitride."], "members": [{"member": "C on a site of O", "HSE06": 5.9, "DD-r²SCAN": 6.1, "r²SCAN": 6.2}, {"member": "S on a site of O", "HSE06": 14.1, "DD-r²SCAN": 14.2, "r²SCAN": 14.5}, {"member": "a vacancy of O", "HSE06": 1.0, "DD-r²SCAN": 0.8, "r²SCAN": 0.9}], "agreement": {"margin": 0.7, "all methods": {"on_each_member's_sign": {"agree": 3, "disagree": 0}, "on_each_pair's_order": {"agree": 3, "disagree": 0}}, "DD-r²SCAN against HSE06": {"on_each_member's_sign": {"agree": 3, "disagree": 0}, "on_each_pair's_order": {"agree": 3, "disagree": 0}, "mean_difference": 0.0333, "mean_absolute_difference_as_percent_of_the_mean_size": 2.4, "mean_absolute_difference_in_changes_between_members_as_percent_of_their_mean_size": 3.1}, "r²SCAN against HSE06": {"on_each_member's_sign": {"agree": 3, "disagree": 0}, "on_each_pair's_order": {"agree": 3, "disagree": 0}, "mean_difference": 0.2, "mean_absolute_difference_as_percent_of_the_mean_size": 3.8, "mean_absolute_difference_in_changes_between_members_as_percent_of_their_mean_size": 3.8}}}]}